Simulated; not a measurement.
{"series": "Ordered monolayers: R–COOH → RCOO* + ½ H₂; bare Ni(111); 3.21 molecules per nm²", "what_changes": "the tail", "about": "These values are gathered from the members' own records, and the series may have further members that aren't given here. A pair of members is compared in the methods that have both. The methods disagree on it if two put it in opposite orders, each by more than any stated margin, and it's otherwise too close to tell if one is within that margin. Signs are counted likewise. A percentage is null where the mean size is within the margin. Agreement between methods doesn't show that they're right.", "quantities": [{"quantity": "the energy of the equation, per molecule, in eV", "methods_and_checks": ["Plane-wave PAW DFT in VASP 6.6.1, at 0 K with no vibrations. rev-vdW-DF2 relaxed the structures, and r²SCAN+rVV10, optB88-vdW and BEEF-vdW are single points on those. These calculations missed our marks against measured monolayers, as their changes of work function are off by 69 to 87%, mostly too negative, and their energies are unchecked. A second, harder search of 55 random layers found a packing over 0.1 eV lower for 3 of them, by up to 0.3 eV (16%). It moved their changes of work function, which depend strongly on the packing, by about 0.14 eV (12%) on average, and by up to 1.6 eV."], "members": [{"member": "R = 1H,1H,2H,2H-perfluorohexyl", "rev-vdW-DF2": -1.23, "r²SCAN+rVV10": -1.61, "optB88-vdW": -1.6, "BEEF-vdW": -1.12}, {"member": "R = pentafluorophenyl", "rev-vdW-DF2": -1.28, "r²SCAN+rVV10": -1.7, "optB88-vdW": -1.55, "BEEF-vdW": -1.0}, {"member": "R = phenyl", "note": "A ring has leant over, and binds the metal through its own carbons, so its values are unlike an upright layer's, which in BEEF-vdW is often the lower.", "rev-vdW-DF2": -1.45, "r²SCAN+rVV10": -1.86, "optB88-vdW": -1.45, "BEEF-vdW": -0.5}, {"member": "R = benzyl", "note": "A ring has leant over, and binds the metal through its own carbons, so its values are unlike an upright layer's, which in BEEF-vdW is often the lower.", "rev-vdW-DF2": -1.68, "r²SCAN+rVV10": -2.04, "optB88-vdW": -1.76, "BEEF-vdW": -0.72}, {"member": "R = 1H,1H,2H,2H-perfluorodecyl", "rev-vdW-DF2": -1.48, "r²SCAN+rVV10": -1.97, "optB88-vdW": -2.08, "BEEF-vdW": -1.45}, {"member": "R = 12,12,12-trifluorododecyl", "rev-vdW-DF2": -1.77, "r²SCAN+rVV10": -2.1, "optB88-vdW": -2.3, "BEEF-vdW": -1.43}, {"member": "R = biphenyl-4-yl", "rev-vdW-DF2": -1.39, "r²SCAN+rVV10": -1.71, "optB88-vdW": -1.75, "BEEF-vdW": -1.07}], "agreement": {"margin": 0.1, "all methods": {"on_each_member's_sign": {"agree": 7, "disagree": 0}, "on_each_pair's_order": {"agree": 7, "disagree": 7, "too_close_to_tell": 7}}, "r²SCAN+rVV10 against rev-vdW-DF2": {"on_each_member's_sign": {"agree": 7, "disagree": 0}, "on_each_pair's_order": {"agree": 13, "disagree": 0, "too_close_to_tell": 8}, "mean_difference": -0.387, "mean_absolute_difference_as_percent_of_the_mean_size": 26.4, "mean_absolute_difference_in_changes_between_members_as_percent_of_their_mean_size": 29.5}, "optB88-vdW against rev-vdW-DF2": {"on_each_member's_sign": {"agree": 7, "disagree": 0}, "on_each_pair's_order": {"agree": 12, "disagree": 2, "too_close_to_tell": 7}, "mean_difference": -0.316, "mean_absolute_difference_as_percent_of_the_mean_size": 21.5, "mean_absolute_difference_in_changes_between_members_as_percent_of_their_mean_size": 111.6}, "BEEF-vdW against rev-vdW-DF2": {"on_each_member's_sign": {"agree": 7, "disagree": 0}, "on_each_pair's_order": {"agree": 7, "disagree": 6, "too_close_to_tell": 8}, "mean_difference": 0.427, "mean_absolute_difference_as_percent_of_the_mean_size": 29.1, "mean_absolute_difference_in_changes_between_members_as_percent_of_their_mean_size": 180.5}}}, {"quantity": "the change of work function, in eV", "methods_and_checks": ["Plane-wave PAW DFT in VASP 6.6.1, at 0 K with no vibrations. rev-vdW-DF2 relaxed the structures, and r²SCAN+rVV10, optB88-vdW and BEEF-vdW are single points on those. These calculations missed our marks against measured monolayers, as their changes of work function are off by 69 to 87%, mostly too negative, and their energies are unchecked. A second, harder search of 55 random layers found a packing over 0.1 eV lower for 3 of them, by up to 0.3 eV (16%). It moved their changes of work function, which depend strongly on the packing, by about 0.14 eV (12%) on average, and by up to 1.6 eV."], "members": [{"member": "R = 1H,1H,2H,2H-perfluorohexyl", "rev-vdW-DF2": 0.56, "r²SCAN+rVV10": 0.67, "optB88-vdW": 0.62, "BEEF-vdW": 0.76}, {"member": "R = pentafluorophenyl", "rev-vdW-DF2": 0.08, "r²SCAN+rVV10": 0.13, "optB88-vdW": 0.13, "BEEF-vdW": 0.27}, {"member": "R = phenyl", "note": "A ring has leant over, and binds the metal through its own carbons, so its values are unlike an upright layer's, which in BEEF-vdW is often the lower.", "rev-vdW-DF2": -1.47, "r²SCAN+rVV10": -1.37, "optB88-vdW": -1.44, "BEEF-vdW": -1.3}, {"member": "R = benzyl", "note": "A ring has leant over, and binds the metal through its own carbons, so its values are unlike an upright layer's, which in BEEF-vdW is often the lower.", "rev-vdW-DF2": -0.76, "r²SCAN+rVV10": -0.6, "optB88-vdW": -0.68, "BEEF-vdW": -0.57}, {"member": "R = 1H,1H,2H,2H-perfluorodecyl", "rev-vdW-DF2": 0.53, "r²SCAN+rVV10": 0.63, "optB88-vdW": 0.6, "BEEF-vdW": 0.72}, {"member": "R = 12,12,12-trifluorododecyl", "rev-vdW-DF2": -0.48, "r²SCAN+rVV10": -0.42, "optB88-vdW": -0.43, "BEEF-vdW": -0.31}, {"member": "R = biphenyl-4-yl", "rev-vdW-DF2": -1.28, "r²SCAN+rVV10": -1.23, "optB88-vdW": -1.24, "BEEF-vdW": -1.12}], "agreement": {"margin": 0.3, "all methods": {"on_each_member's_sign": {"agree": 6, "disagree": 0, "too_close_to_tell": 1}, "on_each_pair's_order": {"agree": 18, "disagree": 0, "too_close_to_tell": 3}}, "r²SCAN+rVV10 against rev-vdW-DF2": {"on_each_member's_sign": {"agree": 6, "disagree": 0, "too_close_to_tell": 1}, "on_each_pair's_order": {"agree": 18, "disagree": 0, "too_close_to_tell": 3}, "mean_difference": 0.09, "mean_absolute_difference_as_percent_of_the_mean_size": 12.2, "mean_absolute_difference_in_changes_between_members_as_percent_of_their_mean_size": 4.6}, "optB88-vdW against rev-vdW-DF2": {"on_each_member's_sign": {"agree": 6, "disagree": 0, "too_close_to_tell": 1}, "on_each_pair's_order": {"agree": 18, "disagree": 0, "too_close_to_tell": 3}, "mean_difference": 0.0543, "mean_absolute_difference_as_percent_of_the_mean_size": 7.4, "mean_absolute_difference_in_changes_between_members_as_percent_of_their_mean_size": 2.1}, "BEEF-vdW against rev-vdW-DF2": {"on_each_member's_sign": {"agree": 6, "disagree": 0, "too_close_to_tell": 1}, "on_each_pair's_order": {"agree": 18, "disagree": 0, "too_close_to_tell": 3}, "mean_difference": 0.181, "mean_absolute_difference_as_percent_of_the_mean_size": 24.6, "mean_absolute_difference_in_changes_between_members_as_percent_of_their_mean_size": 1.7}}}]}